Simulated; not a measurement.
{"formula": "Sr3ScP3", "space_group": "Pnma", "property": "lattice thermal conductivity", "of": {"temperature_K": 300}, "method": {"name": "the phonons' Boltzmann equation with three-phonon, four-phonon and isotope scattering, and wave-like tunnelling between branches, on forces from r²SCAN+rVV10", "program": "The DFT code, phono3py 4.13 and FourPhonon 1.3, with our own scripts for the force constants", "known_error": "In our test of r²SCAN near 300 K on 44 crystals that are bonded in three dimensions, it lay typically 13% above single crystals' measured values and 50% above polycrystals', and one in ten was off by a factor of 2."}, "notes": ["The crystal is taken as perfectly ordered, and any mixing of its elements on one kind of site, as in a solid solution, would usually lower the conductivity, and greatly if their masses differ widely.", "The conductivity is a mean over directions, for the perfect lattice as it is at 0 K, whether or not that survives to this temperature.", "The force constants were fitted to the forces in 50 randomly displaced supercells, with Born charges found by perturbation theory with r²SCAN.", "The strongest bonds set the cubic forces' share, which says little of a loosely held atom.", "The carriers' medians are weighted by the heat that each mode carries, and that of the free path needn't be the product of the other two. These medians follow whichever modes still carry the heat, so more scattering can raise them.", "The carriers' speed along a direction is only its part that way, and the figures that name no direction are of the mean.", "Branches are counted from the lowest at each wavevector.", "The phonons' mesh has 195 wavevectors, and a listed mode's share of the heat is that of all its equivalent wavevectors together. The modes nearest Γ also stand for the longer waves that the mesh misses, so their shares, and those of the lowest frequencies, depend on the mesh.", "Tunnelling between branches is in the conductivity, and is left out of the shares of the heat and of the medians.", "An element's sites are numbered in the order in which the structure lists them.", "Wavevectors q are in the reciprocal axes of the conventional cell.", "The remaining notes are on the crystal's structure and ground state.", "The gap in r²SCAN+rVV10 is typically 20 to 30% too narrow, by our tests."], "structure": {"cell": {"a": 12.593, "b": 4.377, "c": 14.047}, "sites": [["Sr", "4c", 0.0743, 0.25, 0.0989], ["Sr", "4c", 0.2697, 0.25, 0.2921], ["Sr", "4c", 0.351, 0.25, 0], ["Sc", "4c", 0.049, 0.25, 0.7036], ["P", "4c", 0.0408, 0.25, 0.3552], ["P", "4c", 0.0969, 0.25, 0.8814], ["P", "4c", 0.2368, 0.25, 0.6314]], "relaxed_in": "r²SCAN+rVV10", "starting_structure": "a guess, made by putting other elements into another crystal's structure, and relaxing or resizing it with learned potentials"}, "values": {"conductivity_W_per_m_K": 2.2, "conductivity_by_axis_W_per_m_K": {"a": 1.5, "b": 3.2, "c": 2.0}, "isotopically_pure_conductivity_W_per_m_K": 2.2, "conductivity_in_100_nm_grains_W_per_m_K": 1.7, "conductivity_by_axis_within_one_100_nm_grain_W_per_m_K": {"a": 1.1, "b": 2.5, "c": 1.4}, "frequency_below_which_heat_is_carried_in_100_nm_grains_cm-1": {"50%": 58, "90%": 171}, "percent_of_heat_by_the_lowest_three_branches_in_100_nm_grains": 40, "lattice_thermal_diffusivity_mm2_per_s": 1.6, "isochoric_heat_capacity_MJ_per_m3_K": 1.4, "heat_carriers": {"median_free_path_nm": 23, "median_speed_km_per_s": 2.3, "median_lifetime_ps": 9.6, "percent_of_heat_capacity_that_carries_half_the_heat": 1.0}, "heat_carriers_along_the_best_direction": {"median_speed_km_per_s": 1.7, "median_lifetime_ps": 7.0, "percent_of_heat_capacity_that_carries_half_the_heat": 1.3}, "heat_carriers_along_the_worst_direction": {"median_speed_km_per_s": 1.5, "median_lifetime_ps": 12, "percent_of_heat_capacity_that_carries_half_the_heat": 0.46}, "frequency_below_which_heat_is_carried_cm-1": {"50%": 48, "90%": 135}, "percent_of_heat_by_frequency_cm-1": {"0 to 25": 16, "25 to 50": 39, "50 to 75": 19, "75 to 100": 9, "100 to 125": 7, "125 to 150": 2, "150 to 175": 2, "175 to 200": 0, "200 to 225": 1, "225 to 250": 1, "over 250": 5}, "percent_of_heat_by_branch": {"1": 19, "2": 18, "3": 15, "4": 6, "5": 7, "6": 2, "7 to 84": 33}, "modes_that_carry_the_most_heat": [{"branch": 3, "at": "q = (0, 1/13, 0)", "equivalent_wavevectors": 2, "frequency_cm-1": 30, "speed_km_per_s": 5.0, "lifetime_ps": 38, "percent_of_heat": 4.3}, {"branch": 3, "at": "q = (0, 0, 1/3)", "equivalent_wavevectors": 2, "frequency_cm-1": 36, "speed_km_per_s": 4.2, "lifetime_ps": 25, "percent_of_heat": 2.9}, {"branch": 3, "at": "q = (1/5, 1/13, 0)", "equivalent_wavevectors": 4, "frequency_cm-1": 38, "speed_km_per_s": 4.6, "lifetime_ps": 16, "percent_of_heat": 2.6}, {"branch": 3, "at": "q = (1/5, 0, 0)", "equivalent_wavevectors": 2, "frequency_cm-1": 23, "speed_km_per_s": 4.0, "lifetime_ps": 38, "percent_of_heat": 2.4}, {"branch": 5, "at": "q = (0, 1/13, 1/3)", "equivalent_wavevectors": 4, "frequency_cm-1": 49, "speed_km_per_s": 4.6, "lifetime_ps": 12, "percent_of_heat": 2.4}, {"branch": 1, "at": "q = (0, 0, 1/3)", "equivalent_wavevectors": 2, "frequency_cm-1": 23, "speed_km_per_s": 2.7, "lifetime_ps": 41, "percent_of_heat": 2.0}, {"branch": 2, "at": "q = (1/5, 1/13, 1/3)", "equivalent_wavevectors": 8, "frequency_cm-1": 30, "speed_km_per_s": 2.5, "lifetime_ps": 20, "percent_of_heat": 2.0}, {"branch": 1, "at": "q = (1/5, 1/13, 1/3)", "equivalent_wavevectors": 8, "frequency_cm-1": 28, "speed_km_per_s": 2.4, "lifetime_ps": 20, "percent_of_heat": 1.8}], "heat_capacity_weighted_anharmonic_linewidth_percent_of_frequency": 1.6, "cubic_forces_at_classical_thermal_displacements_percent_of_harmonic": 17, "four_phonon_percent_of_heat_carrying_phonons_scattering": 7, "tunnelling_percent_of_conductivity": 9}, "ground_state": {"method": "r²SCAN+rVV10", "program": "dft", "energy_above_hull_meV_per_atom": 0, "magnetic_order": "none"}, "notes_on_the_results": {"notes": ["The conductivity would be 7% higher without four-phonon scattering, and 1% lower in the relaxation-time approximation.", "Our own correction for the longest sound waves, which phono3py's mesh samples poorly, gives 14% of the conductivity.", "The grains' walls are taken to scatter every phonon. The conductivity in grains includes 0.20 W/(m K) of tunnelling, which was calculated again with the walls' scattering added to the modes' widths. The values by axis within one grain include tunnelling.", "Tunnelling isn't calculated again for the mean values without four-phonon scattering and with one isotope of each element, but is held at 0.20 W/(m K).", "By the fitted force constants, the lowest optical mode at Γ is 51 cm⁻¹, moving the atoms mostly along a, with 71% of its kinetic energy on Sr (29% on Sr2 and 25% on Sr1) and 20% on P; and the lowest mode of the waves that double the cell, at q = (0, 0, 1/2), is 33 cm⁻¹, moving the atoms mostly along a, with 68% of its kinetic energy on Sr (24% on Sr3 and 22% on Sr1), 21% on P and 11% on Sc. Under 40 cm⁻¹ the fit can be off by tens of cm⁻¹, and can hide a weak instability. A mode can be low because its atoms are heavy, so these shares needn't show which atom is held most loosely.", "A separate calculation of its harmonic spectrum, by frozen waves, found no imaginary mode at its own wavevectors."]}, "run_times": {"this_property": ["Drawing of randomly displaced supercells: 2 s on 4 vCPUs (AMD EPYC).", "r²SCAN+rVV10 single point, 54 runs: from 14 s (112 atoms, 2 k-points) to 2.6 min (140 atoms, 2×2×2 k-mesh) on 16 vCPUs, summing to 43 min.", "r²SCAN DFPT permittivity and Born charges with their ground state (28 atoms, 20 k-points, further k-points of its own for the field's response): 2.5 min on 16 vCPUs (Intel Xeon).", "phono3py and FourPhonon, phonon Boltzmann transport with three-phonon scattering and randomly sampled four-phonon processes, after a fit of force constants to given forces (28 atoms, 195 three-phonon q-points): 6.9 min on 16 vCPUs (Intel Xeon).", "Together these used 14 vCPU-hours."]}}